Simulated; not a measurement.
{"series": "Adsorption of GaMe3 on AlN(10-10)", "what_changes": "how the surface is ended", "about": "These values are gathered from the members' own records, and the series may have further members that aren't given here. A pair of members is compared in the methods that have both. The methods disagree on it if two put it in opposite orders, each by more than any stated margin, and it's otherwise too close to tell if one is within that margin. Signs are counted likewise. A percentage is null where the mean size is within the margin. Agreement between methods doesn't show that they're right.", "quantities": [{"quantity": "adsorption energy, in eV", "methods_and_checks": ["Plane-wave PAW DFT, with one adsorbate in a periodic slab's cell. A learned potential proposed the poses, r²SCAN+rVV10 relaxed the best, and the other functionals took its lowest structure, which they relaxed again on metals and left as it was elsewhere, so another form may be lower in them. Each value is for the lowest structure found in which the adsorbate stays whole, counted from the clean slab and the free adsorbate, and is negative for binding. A member that reacted in every start, or in effect in its lowest structure, is missing. Reactions weren't searched for and no barrier was calculated, so a member with no remark on a lower product may be only metastable too. Members can also differ in their cell, as each one's coverage shows, and unlike surfaces in their slab's thickness and in how fully they're ended."], "members": [{"member": "bare AlN(10-10)", "note": "1.1 per nm²; Ga bonded to the surface's N at 1.98 Å, with 1 Ga–C bond much stretched; the search also met a lower product of a reaction, at -2.61 eV in r²SCAN+rVV10; its class is unchecked against measurements; its own record has a doubt", "r²SCAN+rVV10": -2.1, "rev-vdW-DF2": -1.82, "RPBE-D3": -1.78, "HSE06-D3": -2.28, "ωB97M-V": -2.12}, {"member": "AlN(10-10), with one F on each top Al and one H on each top N", "note": "1.1 per nm²; Ga partly bonded to the surface's F at 2.36 Å; its class is unchecked against measurements", "r²SCAN+rVV10": -0.74, "rev-vdW-DF2": -0.57, "RPBE-D3": -0.57, "HSE06-D3": -0.77, "ωB97M-V": -0.76}, {"member": "AlN(10-10), with one NH₂ on each top Al and one H on each top N", "note": "1.1 per nm²; Ga bonded to the surface's N at 2.14 Å; its class is unchecked against measurements", "r²SCAN+rVV10": -1.08, "rev-vdW-DF2": -0.84, "RPBE-D3": -0.93, "HSE06-D3": -1.12, "ωB97M-V": -1.06}, {"member": "AlN(10-10), with one OH on each top Al and one H on each top N", "note": "1.1 per nm²; Ga bonded to the surface's O at 2.10 Å; counted from a metastable form of the clean slab; its class is unchecked against measurements", "r²SCAN+rVV10": -0.97, "rev-vdW-DF2": -0.76, "RPBE-D3": -0.7, "HSE06-D3": -1.0, "ωB97M-V": -0.94}], "agreement": {"margin": 0.05, "all methods": {"on_each_member's_sign": {"agree": 4, "disagree": 0}, "on_each_pair's_order": {"agree": 6, "disagree": 0}}, "rev-vdW-DF2 against r²SCAN+rVV10": {"on_each_member's_sign": {"agree": 4, "disagree": 0}, "on_each_pair's_order": {"agree": 6, "disagree": 0}, "mean_difference": 0.225, "mean_absolute_difference_as_percent_of_the_mean_size": 18.4, "mean_absolute_difference_in_changes_between_members_as_percent_of_their_mean_size": 8.6}, "RPBE-D3 against r²SCAN+rVV10": {"on_each_member's_sign": {"agree": 4, "disagree": 0}, "on_each_pair's_order": {"agree": 6, "disagree": 0}, "mean_difference": 0.228, "mean_absolute_difference_as_percent_of_the_mean_size": 18.6, "mean_absolute_difference_in_changes_between_members_as_percent_of_their_mean_size": 14.6}, "HSE06-D3 against r²SCAN+rVV10": {"on_each_member's_sign": {"agree": 4, "disagree": 0}, "on_each_pair's_order": {"agree": 6, "disagree": 0}, "mean_difference": -0.07, "mean_absolute_difference_as_percent_of_the_mean_size": 5.7, "mean_absolute_difference_in_changes_between_members_as_percent_of_their_mean_size": 11.0}, "ωB97M-V against r²SCAN+rVV10": {"on_each_member's_sign": {"agree": 4, "disagree": 0}, "on_each_pair's_order": {"agree": 6, "disagree": 0}, "mean_difference": 0.0025, "mean_absolute_difference_as_percent_of_the_mean_size": 1.8, "mean_absolute_difference_in_changes_between_members_as_percent_of_their_mean_size": 4.5}}}]}